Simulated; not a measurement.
{"material": "Fd-3m ZrW₂(110) on Cmce BaB₂Se₆(001)", "family": "metals on semiconductors and insulators", "design": {"substrate": "BaB2Se6", "film": "ZrW2", "fit": 1}, "method": "One abrupt interface between two stoichiometric slabs in vacuum, at 0 K, with the film strained to the substrate. Indices are on the axes of each space group's standard setting. Each crystal was relaxed beforehand in r²SCAN+rVV10 in VASP. The learned potential PET-MAD ranked its faces and endings, and with D3 chose the arrangement, and but for magnetic metals and some other magnets set the film's thinning and inner displacements and each slab's far face, which DFT holds as they are. r²SCAN+rVV10 in our DFT code (PAW, 480 eV, dipole correction) relaxed up to 6 Å on each side of the interface, and the same atoms of each slab alone, for up to three pairs of endings. The values are those of the pair with the highest work of separation less the cost of its two cuts, which is the potential's less what the bare slabs gain in DFT. Band edges are those of the unstrained bulk crystals in HSE06, plus any spin–orbit shift from r²SCAN in VASP, lined up by the atoms' potentials in each slab's middle, and followed to the interface along any field there.", "check_against_measurements": {"summary": "The barriers were compared with published measurements on 249 pairs, whatever face was measured and with a pair's two barriers related by its measured gap, and were 0.45 eV off for electrons and 0.53 for holes (root mean square), with the largest misses on wide gaps. Their differences between two substrates under one metal beat predicting none, though for electrons only narrowly without the gaps of over 5 eV, but those between two metals on one substrate didn't: they were 0.44 eV off against 0.38, though 70% of those measured at 0.2 eV or more had the right sign. The works were compared with those of 62 pairs, mostly from liquid drops on ceramics or glass and then raised by 28% (the median by which the solid metals' calculated surface energies exceed their liquids' measured surface tensions), and were 0.76 J/m² too high on average, most of all on nitrides, SiC and diamond, and their differences were worse than predicting none (1.04 against 0.54 J/m²). The dipole is unchecked. Where two metals' barriers were calculated to differ by 0.65 eV or more, the measured difference was typically a third of that, so a ranking of metals is the calculation's, and may not hold in real contacts. The 25 electron barriers that were calculated at 0.6 eV or less, with 1.5 eV or more for holes, were 0.5 eV too low on average. About a fifth of the library was added after this comparison: most of its magnets, ordered alloys and semimetals, every crystal of over 24 atoms, and those with Pr, Nd or a noble gas. Eleven electron barriers with those metals, seven of them Cr's, were then 0.77 eV off, or 0.43 without Cr on BN, which was 2.2 eV too low. Three more were stopped unfinished.", "properties": {"electron barrier": {"bar": "missed, with an error in a change of substrate of 0.63 eV, against a bar of 0.40 and 1.31 for predicting no change", "least_change_taken_as_resolved": "0.65 eV"}, "hole barrier": {"bar": "missed, with an error in a change of substrate of 0.80 eV, against a bar of 0.40 and 1.71 for predicting no change", "least_change_taken_as_resolved": "0.8 eV"}}, "failed": {"a barrier's change between two metals on one substrate": "an error of 0.44 eV, against a bar of 0.40 and 0.38 for predicting no change", "work of separation": "an error in a change of 1.04 J/m², against a bar of 0.45 and 0.54 for predicting no change"}}, "known_limit": "Against measurements of liquid metals on crystals with a gap, this method's works of separation did worse than predicting no change. They are those of ideal, clean faces, and can be many times the measured ones, above all on diamond, SiC and nitrides.", "warnings": ["Nothing tests how far the two crystals would react in time, or whether this interface could be grown. Other faces, endings or oxygen contents can give very different values."], "caution": "Some of these results are doubtful; see the notes after them.", "substrate": {"formula": "BaB2Se6", "space_group": "Cmce", "lattice_lengths_A": [11.283, 7.697, 10.299], "face": "(001)", "cells_in_the_ending": 1, "outer_planes_before_relaxing": "Se, Se₂ at 0.5 Å, BaB₂ at 1.4 Å, Se₂ at 2.4 Å", "on_the_relaxed_bare_face": "each element's outermost atom lies at a depth of 0.0 Å for Se, 1.4 Å for B and 1.7 Å for Ba", "hse06_gap_eV": 2.59, "r2scan_rvv10_gap_without_spin_orbit_coupling_eV": 1.95, "spin_orbit_coupling_included": true, "bare_ionisation_energy_eV": 6.03, "bare_electron_affinity_eV": 3.44}, "film": {"formula": "ZrW2", "space_group": "Fd-3m", "lattice_lengths_A": [7.607, 7.607, 7.607], "face": "(110)", "cells_in_the_ending": 1, "outer_planes_before_relaxing": "W, Zr₂W₂ at 1.3 Å, W₂ at 2.7 Å (the cut goes through a plane of W₂, and leaves it partly filled, with W)", "on_the_relaxed_bare_face": "each element's outermost atom lies at a depth of 0.0 Å for W and 1.2 Å for Zr", "note": "The lattice lengths are the unstrained crystal's, and the bare levels the strained film's.", "bare_work_function_eV": 4.08}, "fit": "2 cells of ZrW₂(110) on 2 of BaB₂Se₆(001), with [001] along [010], in 86.8 Å² and 132 atoms; the film is strained by +4.9% and +1.2% in the plane and −1.9% along its normal", "values": {"electron_barrier_eV": 0.3, "hole_barrier_eV": 2.29, "work_of_separation_J_per_m2": 2.98, "shortest_distance_across_A": 2.1, "interface_dipole_eV": 0.34}, "standard_errors": {"work_of_separation_J_per_m2": 0.03, "electron_barrier_eV": 0.24, "hole_barrier_eV": 0.24, "interface_dipole_eV": 0.28, "shortest_distance_across_A": 0.2}, "definitions": {"electron_barrier_eV": "The substrate's conduction edge less the Fermi level.", "hole_barrier_eV": "The Fermi level less the substrate's valence edge.", "work_of_separation_J_per_m2": "The energy to part the interface into two relaxed slabs, with the film still strained.", "shortest_distance_across_A": "The shortest distance between an atom of the substrate and one of the film.", "interface_dipole_eV": "How far joining raises the film's levels against the substrate's, from where a common vacuum level puts them.", "standard_errors": "Rough allowances for tied endings, a field in a slab, charge in r²SCAN's bands or a semimetal's gap on the k-mesh. They aren't statistical, and leave out the method's own error."}, "search": ["the learned potential PET-MAD, with D3's dispersion, relaxed 32 placings of 3 pairs of endings, and has a work of separation of 3.14 J/m² for this one", "BaB₂Se₆ ends, before relaxing and in one cell of its face, in Se, Se₂ at 0.5 Å, BaB₂ at 1.4 Å, Se₂ at 2.4 Å", "ZrW₂ ends, before relaxing and in one cell of its face, in W, Zr₂W₂ at 1.3 Å, W₂ at 2.7 Å (the cut goes through a plane of W₂, and leaves it partly filled, with W)"], "other_endings": ["in the same DFT with ZrW₂ ending in Zr₂W₂, W₂ at 1.3 Å, Zr₂W₂ at 2.7 Å, which ranks 0.04 J/m² behind: electron barrier 0.57 eV, hole barrier 2.02 eV, dipole −0.05 eV and work of separation 2.92 J/m², with a bare work function of 3.96 eV for ZrW₂ and W–Se nearest across (its joined cell's furthest atom, of Se, moved 4.19 Å; less sure, for a rearranged joined cell and the start of a reaction or of mixing)", "in the same DFT with ZrW₂ ending in W₂, Zr₂W₂ at 1.3 Å, W₂ at 2.7 Å, which ranks 0.27 J/m² behind: electron barrier 0.98 eV, hole barrier 1.61 eV, dipole −0.71 eV and work of separation 2.72 J/m², with a bare work function of 3.72 eV for ZrW₂ and W–B nearest across (its joined cell's furthest atom, of Se, moved 2.92 Å; less sure, for a rearranged joined cell and the start of a reaction or of mixing)", "another pair of endings ties with the first, in this ranking or in the potential's alone, so its values could have come first"], "bonding": "shortest distance across 2.10 Å (W–B, the film's atom first); contacts within 1.17 times their covalent radii and 0.7 Å of both atoms' shortest: W–B 2.3 per nm² at 2.10–2.24 Å, W–Se 17.3 per nm² at 2.52–2.86 Å, Zr–B 1.2 per nm² at 2.56 Å, Zr–Se 12.7 per nm² at 2.63–3.22 Å", "structure": {"cell_A": [[-4.338, 6.359, 0.0], [-9.321, -6.359, 0.0], [0.0, 0.0, 46.08]], "symbols": "Se Se Se Ba B B Se Se Se Se Se Se Ba B B Se Se Se Se Se Se Ba B B Se Se Se Se Se Se Ba B B Se Se Se Se Se Se Ba B B Se Se Se Se Se Se Ba B B Se Se Se Se Se Se Ba B B Se Se Se Se Se Se Ba B B Se Se Se W Zr Zr W W W W Zr Zr W W W W Zr Zr W W W W Zr Zr W W W W Zr Zr W W W W Zr Zr W W W W Zr Zr W W W W Zr Zr W W W W Zr Zr W W W W Zr Zr W W W", "substrate_atoms": 72, "positions_from_the_learned_potential_A": [[-2.69, 3.94, 6.87], [-3.11, 0.76, 7.24], [-8.9, -3.19, 7.23], [-6.85, 0.02, 8.61], [-10.48, -2.41, 8.24], [-3.26, 2.52, 8.24], [-10.21, -0.62, 9.16], [-5.03, 2.91, 9.16], [-1.85, 2.71, 9.77], [-13.22, -0.64, 12.0], [-5.68, 2.51, 12.46], [-9.58, -0.15, 12.46], [-2.17, 3.18, 13.44], [-7.89, -0.72, 13.44], [-5.77, 0.72, 13.44], [-7.98, -2.51, 14.41], [-4.08, 0.15, 14.41], [-0.44, 0.64, 14.88], [-2.61, 3.82, 17.15], [-3.32, 0.67, 17.61], [-8.74, -3.02, 17.61], [-6.83, 0.0, 18.59], [-10.43, -2.46, 18.59], [-3.23, 2.46, 18.59], [-10.34, -0.67, 19.56], [-4.92, 3.02, 19.56], [-1.73, 2.54, 20.02], [-7.82, -5.32, 23.53], [-3.7, 2.54, 23.18], [-8.32, -0.03, 22.87], [-9.92, -2.83, 22.94], [-6.61, 0.06, 23.67], [-3.44, 0.68, 22.98], [-8.13, -1.68, 26.5], [-3.79, -0.7, 25.61], [-1.32, 1.42, 25.59], [-5.19, -2.42, 6.87], [-9.94, 0.76, 7.24], [-6.4, 3.17, 7.23], [-0.02, 0.02, 8.61], [-3.65, -2.41, 8.24], [-5.75, -3.84, 8.24], [-3.38, -0.62, 9.16], [-7.52, -3.45, 9.16], [-8.68, 2.71, 9.77], [-6.39, -0.64, 12.0], [-8.17, -3.85, 12.46], [-2.75, -0.15, 12.46], [-4.66, -3.18, 13.44], [-1.06, -0.72, 13.44], [-8.26, -5.64, 13.44], [-5.49, 3.85, 14.41], [-10.91, 0.15, 14.41], [-7.27, 0.64, 14.88], [-5.1, -2.54, 17.15], [-10.15, 0.67, 17.61], [-6.25, 3.33, 17.61], [0.0, 0.0, 18.59], [-3.6, -2.46, 18.59], [-10.06, 2.46, 18.59], [-3.51, -0.67, 19.56], [-7.41, -3.33, 19.56], [-8.56, 2.54, 20.02], [-5.06, -0.45, 22.53], [-5.58, -3.43, 24.91], [-1.57, -0.16, 22.67], [-7.02, 3.13, 22.85], [-0.32, 0.37, 24.2], [-11.22, 1.51, 25.32], [-5.29, 4.09, 25.8], [-11.37, -1.78, 25.63], [-6.54, 1.1, 25.5], [-12.57, 0.07, 39.21], [-9.86, -3.88, 38.03], [-1.78, -0.7, 38.04], [-10.35, -0.61, 38.11], [-3.42, 4.12, 38.11], [-8.13, -1.43, 36.98], [-12.64, 0.19, 36.79], [-5.08, 4.13, 35.54], [-11.02, -2.2, 35.58], [-1.25, 0.99, 35.55], [-8.22, -3.76, 35.54], [-12.65, 0.19, 34.18], [-8.15, -1.4, 34.22], [-9.93, -3.79, 32.9], [-6.52, -3.78, 32.9], [-10.39, -0.61, 32.9], [-3.4, 4.16, 32.9], [-8.14, -1.41, 31.62], [-12.64, 0.18, 31.55], [-9.76, 0.97, 30.25], [-11.02, -2.16, 30.25], [-1.22, 1.01, 30.22], [-8.21, -3.81, 30.25], [-12.64, 0.2, 28.87], [-8.14, -1.4, 29.03], [-9.84, -3.65, 27.73], [-6.47, -3.86, 27.6], [-10.34, -0.53, 27.62], [-3.48, 4.15, 27.7], [-12.73, 0.26, 26.12], [-7.91, 3.25, 39.21], [-5.2, -0.7, 38.03], [-6.44, -3.88, 38.04], [-5.69, 2.57, 38.11], [-8.08, 0.94, 38.11], [-3.47, 1.75, 36.98], [-7.97, 3.37, 36.79], [-9.74, 0.95, 35.54], [-6.36, 0.98, 35.58], [-5.91, -2.19, 35.55], [-3.56, -0.58, 35.54], [-7.99, 3.37, 34.18], [-3.49, 1.78, 34.22], [-5.26, -0.61, 32.9], [-1.86, -0.6, 32.9], [-5.73, 2.57, 32.9], [-8.06, 0.98, 32.9], [-3.48, 1.78, 31.57], [-7.98, 3.37, 31.57], [-5.12, 4.15, 30.25], [-6.39, 0.97, 30.28], [-5.88, -2.22, 30.25], [-3.57, -0.6, 30.23], [-7.98, 3.34, 28.9], [-3.48, 1.82, 28.95], [-5.34, -0.61, 27.7], [-1.9, -0.51, 27.63], [-5.67, 2.45, 27.73], [-8.09, 0.87, 27.63], [-7.81, 3.28, 26.36]], "relaxed_positions_A": [[-2.69, 3.94, 6.87], [-3.11, 0.76, 7.24], [-8.9, -3.19, 7.23], [-6.85, 0.02, 8.61], [-10.48, -2.41, 8.24], [-3.26, 2.52, 8.24], [-10.21, -0.62, 9.16], [-5.03, 2.91, 9.16], [-1.85, 2.71, 9.77], [-13.22, -0.64, 12.0], [-5.68, 2.51, 12.46], [-9.58, -0.15, 12.46], [-2.17, 3.18, 13.44], [-7.89, -0.72, 13.44], [-5.77, 0.72, 13.44], [-7.98, -2.51, 14.41], [-4.08, 0.15, 14.41], [-0.44, 0.64, 14.88], [-2.61, 3.82, 17.15], [-3.32, 0.67, 17.61], [-8.74, -3.02, 17.61], [-6.83, 0.0, 18.59], [-10.43, -2.46, 18.59], [-3.23, 2.46, 18.59], [-10.34, -0.67, 19.56], [-4.92, 3.02, 19.56], [-1.73, 2.54, 20.02], [-7.79, -5.36, 23.46], [-3.71, 2.58, 23.08], [-8.33, -0.06, 22.83], [-9.87, -2.89, 23.12], [-6.63, 0.06, 23.68], [-3.43, 0.71, 22.96], [-8.14, -1.76, 26.51], [-3.8, -0.72, 25.57], [-1.33, 1.36, 25.59], [-5.19, -2.42, 6.87], [-9.94, 0.76, 7.24], [-6.4, 3.17, 7.23], [-0.02, 0.02, 8.61], [-3.65, -2.41, 8.24], [-5.75, -3.84, 8.24], [-3.38, -0.62, 9.16], [-7.52, -3.45, 9.16], [-8.68, 2.71, 9.77], [-6.39, -0.64, 12.0], [-8.17, -3.85, 12.46], [-2.75, -0.15, 12.46], [-4.66, -3.18, 13.44], [-1.06, -0.72, 13.44], [-8.26, -5.64, 13.44], [-5.49, 3.85, 14.41], [-10.91, 0.15, 14.41], [-7.27, 0.64, 14.88], [-5.1, -2.54, 17.15], [-10.15, 0.67, 17.61], [-6.25, 3.33, 17.61], [0.0, 0.0, 18.59], [-3.6, -2.46, 18.59], [-10.06, 2.46, 18.59], [-3.51, -0.67, 19.56], [-7.41, -3.33, 19.56], [-8.56, 2.54, 20.02], [-5.07, -0.42, 22.52], [-5.58, -3.47, 24.92], [-1.57, -0.18, 22.65], [-7.12, 3.17, 22.95], [-0.25, 0.25, 24.19], [-11.18, 1.44, 25.31], [-5.3, 4.05, 25.81], [-11.37, -1.86, 25.71], [-6.55, 1.03, 25.53], [-12.6, 0.08, 39.2], [-9.89, -3.87, 38.02], [-1.8, -0.69, 38.03], [-10.38, -0.59, 38.1], [-3.45, 4.13, 38.1], [-8.15, -1.42, 36.97], [-12.66, 0.2, 36.78], [-5.11, 4.14, 35.53], [-11.04, -2.19, 35.57], [-1.28, 1.0, 35.53], [-8.25, -3.75, 35.53], [-12.67, 0.21, 34.17], [-8.17, -1.39, 34.2], [-9.95, -3.78, 32.89], [-6.55, -3.77, 32.89], [-10.42, -0.6, 32.89], [-3.43, 4.17, 32.89], [-8.16, -1.39, 31.61], [-12.68, 0.2, 31.55], [-9.78, 0.99, 30.26], [-11.04, -2.15, 30.26], [-1.25, 1.0, 30.21], [-8.25, -3.79, 30.25], [-12.67, 0.18, 28.85], [-8.17, -1.38, 29.02], [-9.92, -3.63, 27.71], [-6.52, -3.86, 27.61], [-10.38, -0.49, 27.66], [-3.52, 4.13, 27.72], [-12.72, 0.25, 26.09], [-7.94, 3.26, 39.2], [-5.23, -0.69, 38.02], [-6.47, -3.87, 38.03], [-5.72, 2.59, 38.1], [-8.11, 0.95, 38.1], [-3.49, 1.76, 36.97], [-8.0, 3.38, 36.78], [-9.77, 0.96, 35.53], [-6.38, 0.99, 35.57], [-5.94, -2.18, 35.53], [-3.59, -0.57, 35.53], [-8.01, 3.39, 34.17], [-3.51, 1.79, 34.2], [-5.29, -0.6, 32.89], [-1.89, -0.59, 32.89], [-5.76, 2.58, 32.89], [-8.09, 0.99, 32.89], [-3.51, 1.78, 31.59], [-8.0, 3.38, 31.56], [-5.14, 4.17, 30.27], [-6.41, 0.99, 30.27], [-5.91, -2.2, 30.25], [-3.58, -0.6, 30.22], [-7.99, 3.33, 28.91], [-3.5, 1.79, 28.96], [-5.36, -0.6, 27.68], [-1.93, -0.55, 27.62], [-5.68, 2.45, 27.76], [-8.14, 0.88, 27.61], [-7.81, 3.27, 26.38]], "largest_force_eV_per_A": 0.064}, "notes_on_the_results": {"warnings": ["The Fermi level has reached r²SCAN's own conduction band, whose carriers hold it back, so the barriers are less sure. The edges are read just behind the relaxed atoms.", "The joined cell has rearranged, moving an atom of Se in BaB₂Se₆ by 3.4 Å, and another search could end elsewhere.", "The crystals have begun to react or mix, and the values include that. These atoms have lost at least half of their shortest bonds to their own crystal, and are bonded to the other: 6 Se of BaB₂Se₆ (from B to W) and 1 B of BaB₂Se₆ (from Se to W)."]}, "run_times": ["structure search with the learned potential PET-MAD and D3 (132 atoms): 307 s on 16 vCPUs (Intel Xeon).", "r²SCAN+rVV10 potentials and edges of a bulk crystal in our DFT code (18 atoms): 7 s on 16 vCPUs (AMD EPYC).", "HSE06 band edges of a bulk crystal in our DFT code (18 atoms): 23 s on 16 vCPUs (Intel Xeon).", "r²SCAN+rVV10 relaxation of a slab in our DFT code, 7 runs (60 to 132 atoms): 82 to 1,291 s each on 16 vCPUs (AMD EPYC, Intel Xeon).", "r²SCAN+rVV10 single point of a slab in our DFT code, 7 runs (60 to 132 atoms): 68 to 1,083 s each on 16 vCPUs (AMD EPYC, Intel Xeon)."]}